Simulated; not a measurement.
{"series": "The Σ17 (223)[1-10] symmetric tilt boundary in fluorite crystals", "what_changes": "the crystal", "about": "These values are gathered from the members' own records, and the series may have further members that aren't given here. A pair of members is compared in the methods that have both. The methods disagree on it if two put it in opposite orders, each by more than any stated margin, and it's otherwise too close to tell if one is within that margin. Signs are counted likewise. A percentage is null where the mean size is within the margin. Agreement between methods doesn't show that they're right.", "quantities": [{"quantity": "the boundary's energy, in J/m²", "methods_and_checks": ["DFT at 0 K in the DFT code, on the lowest form that a search with potentials found, but for any that was set aside. r²SCAN relaxed it, and PBEsol and RPBE are single points, scaled to their own bulk volumes. The boundary has the crystal's own composition. The parted faces keep the boundary's repeat, with no larger reconstruction, and may keep part of the boundary. A larger repeat or a further search may find a weaker cut. Our energies of conducting compounds' boundaries have no lab check, as we found no usable measurement."], "members": [{"member": "CoSi2", "note": "So one of another composition may be lower. Few or none of the search's random starts led straight to this form, so a lower one may well exist. With all its atoms free, the cleaved cell's thin grains or its second boundary changed, and r²SCAN's work of separation was 2.52 J/m². So the half of it around that boundary was held, which can leave the work a few per cent high. The grains are distorted even in their middles (an atom's neighbours lie up to 0.25 Å from their places), so the two boundaries interact. 75% of the cell's atoms fit neither grain, so this is a wide layer, perhaps of another phase, whose energy needn't be a sharp boundary's and may depend on the cell.", "r²SCAN": 1.354, "PBEsol": 1.183, "RPBE": 1.059}, {"member": "NiSi2", "note": "Few or none of the search's random starts led straight to this form, so a lower one may well exist. The grains are distorted even in their middles (an atom's neighbours lie up to 0.16 Å from their places), so the two boundaries interact. ", "r²SCAN": 0.827, "PBEsol": 0.89, "RPBE": 0.741}], "agreement": {"margin": 0.02, "all methods": {"on_each_member's_sign": {"agree": 2, "disagree": 0}, "on_each_pair's_order": {"agree": 1, "disagree": 0}}, "PBEsol against r²SCAN": {"on_each_member's_sign": {"agree": 2, "disagree": 0}, "on_each_pair's_order": {"agree": 1, "disagree": 0}, "mean_difference": -0.054, "mean_absolute_difference_as_percent_of_the_mean_size": 10.7, "mean_absolute_difference_in_changes_between_members_as_percent_of_their_mean_size": 44.4}, "RPBE against r²SCAN": {"on_each_member's_sign": {"agree": 2, "disagree": 0}, "on_each_pair's_order": {"agree": 1, "disagree": 0}, "mean_difference": -0.191, "mean_absolute_difference_as_percent_of_the_mean_size": 17.5, "mean_absolute_difference_in_changes_between_members_as_percent_of_their_mean_size": 39.7}}}, {"quantity": "the work of separation, in J/m²", "methods_and_checks": ["DFT at 0 K in the DFT code, on the lowest form that a search with potentials found, but for any that was set aside. r²SCAN relaxed it, and PBEsol and RPBE are single points, scaled to their own bulk volumes. The boundary has the crystal's own composition. The parted faces keep the boundary's repeat, with no larger reconstruction, and may keep part of the boundary. A larger repeat or a further search may find a weaker cut. Our energies of conducting compounds' boundaries have no lab check, as we found no usable measurement."], "members": [{"member": "CoSi2", "note": "So one of another composition may be lower. Few or none of the search's random starts led straight to this form, so a lower one may well exist. With all its atoms free, the cleaved cell's thin grains or its second boundary changed, and r²SCAN's work of separation was 2.52 J/m². So the half of it around that boundary was held, which can leave the work a few per cent high. The grains are distorted even in their middles (an atom's neighbours lie up to 0.25 Å from their places), so the two boundaries interact. 75% of the cell's atoms fit neither grain, so this is a wide layer, perhaps of another phase, whose energy needn't be a sharp boundary's and may depend on the cell.", "r²SCAN": 2.59, "PBEsol": 2.81, "RPBE": 2.06}, {"member": "NiSi2", "note": "Few or none of the search's random starts led straight to this form, so a lower one may well exist. The grains are distorted even in their middles (an atom's neighbours lie up to 0.16 Å from their places), so the two boundaries interact. ", "r²SCAN": 1.78, "PBEsol": 1.92, "RPBE": 1.3}], "agreement": {"margin": 0.04, "all methods": {"on_each_member's_sign": {"agree": 2, "disagree": 0}, "on_each_pair's_order": {"agree": 1, "disagree": 0}}, "PBEsol against r²SCAN": {"on_each_member's_sign": {"agree": 2, "disagree": 0}, "on_each_pair's_order": {"agree": 1, "disagree": 0}, "mean_difference": 0.18, "mean_absolute_difference_as_percent_of_the_mean_size": 8.2, "mean_absolute_difference_in_changes_between_members_as_percent_of_their_mean_size": 9.9}, "RPBE against r²SCAN": {"on_each_member's_sign": {"agree": 2, "disagree": 0}, "on_each_pair's_order": {"agree": 1, "disagree": 0}, "mean_difference": -0.505, "mean_absolute_difference_as_percent_of_the_mean_size": 23.1, "mean_absolute_difference_in_changes_between_members_as_percent_of_their_mean_size": 6.2}}}, {"quantity": "the excess volume, in Å³/Å²", "methods_and_checks": ["DFT at 0 K in the DFT code, on the lowest form that a search with potentials found, but for any that was set aside. r²SCAN relaxed it, and PBEsol and RPBE are single points, scaled to their own bulk volumes. The boundary has the crystal's own composition. The parted faces keep the boundary's repeat, with no larger reconstruction, and may keep part of the boundary. A larger repeat or a further search may find a weaker cut. Our energies of conducting compounds' boundaries have no lab check, as we found no usable measurement."], "members": [{"member": "CoSi2", "note": "So one of another composition may be lower. Few or none of the search's random starts led straight to this form, so a lower one may well exist. With all its atoms free, the cleaved cell's thin grains or its second boundary changed, and r²SCAN's work of separation was 2.52 J/m². So the half of it around that boundary was held, which can leave the work a few per cent high. The grains are distorted even in their middles (an atom's neighbours lie up to 0.25 Å from their places), so the two boundaries interact. 75% of the cell's atoms fit neither grain, so this is a wide layer, perhaps of another phase, whose energy needn't be a sharp boundary's and may depend on the cell.", "r²SCAN": 0.14}, {"member": "NiSi2", "note": "Few or none of the search's random starts led straight to this form, so a lower one may well exist. The grains are distorted even in their middles (an atom's neighbours lie up to 0.16 Å from their places), so the two boundaries interact. ", "r²SCAN": 0.48}]}]}